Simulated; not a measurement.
{"material": "amorphous Si₆₈Sc₂₃La₉ oxide", "family": "silicate, aluminate and oxynitride glasses", "design": {"Al": 0, "Mg": 0, "Sr": 0, "La": 9, "Y": 0, "Sc": 23, "Ta": 0, "Ti": 0, "nitrogen": 0}, "nominal_atomic_percent": {"Si": 23.94, "Sc": 8.1, "La": 3.17, "O": 64.79}, "method": "One small cell of this glass, which a learned potential quenched from the melt. r²SCAN in the DFT code relaxed the atoms without spin, in a cell whose volume the potential had set, and HSE06 was run on the result. A gap lies between a cell's highest filled and lowest empty levels at Γ, so tail and defect states count. The formation energy is from the elements' crystals and O₂ and N₂ molecules, with no correction. The quench is many orders of magnitude faster than any real melt's, and the glass has no hydrogen or pores, so a deposited film may be denser or lighter. This composition may crystallise or unmix when it is really melted.", "check_against_measurements": "None of these values has been checked against measurements.", "atoms_in_the_cell": {"La": 2, "O": 52, "Sc": 6, "Si": 20}, "shows_crystalline_order": false, "formation_energy_ev_per_atom": -3.116, "r2scan_gap_ev": 4.307, "hse06_gap_ev": 5.688, "relaxation": {"converged": true, "steps": 17, "energy_change_ev": -0.221, "largest_force_left_ev_per_angstrom": 0.038}, "structure_from_the_learned_potential": {"cubic_cell_side_angstrom": 10.457, "positions_angstrom": {"La": [[2.903, 7.809, 3.79], [0.909, 5.395, 1.781]], "O": [[6.87, 8.848, 0.853], [3.079, 5.354, 2.64], [1.896, 1.957, 1.517], [1.359, 1.575, 4.08], [6.512, 6.235, 1.033], [0.585, 10.125, 8.029], [5.263, 8.021, 2.701], [6.483, 7.427, 6.309], [9.568, 2.04, 6.138], [1.556, 3.346, 7.636], [4.407, 7.695, 0.188], [3.85, 9.392, 5.279], [10.456, 9.587, 4.985], [1.882, 9.945, 2.517], [4.206, 2.397, 10.452], [1.411, 7.633, 1.723], [2.585, 1.0, 6.489], [3.834, 1.125, 2.947], [9.974, 2.598, 9.369], [4.583, 6.138, 4.546], [0.998, 6.384, 6.76], [6.611, 0.422, 9.746], [9.149, 5.59, 1.47], [8.478, 2.972, 3.959], [7.455, 3.687, 6.358], [10.181, 7.717, 8.643], [4.503, 7.134, 8.101], [0.935, 9.683, 0.073], [8.377, 1.424, 1.637], [4.856, 0.332, 7.526], [9.312, 7.179, 5.448], [6.786, 8.131, 8.837], [2.979, 9.175, 8.957], [7.271, 3.785, 1.746], [7.861, 9.033, 4.291], [7.397, 5.886, 3.453], [2.17, 6.744, 9.212], [0.959, 6.287, 4.119], [8.781, 9.283, 6.902], [8.775, 9.792, 9.463], [4.75, 1.542, 5.296], [4.908, 3.566, 3.552], [9.722, 9.286, 2.006], [2.226, 1.202, 9.431], [4.989, 3.388, 7.539], [0.113, 5.17, 8.975], [6.577, 5.506, 8.124], [9.804, 4.625, 5.53], [2.926, 4.152, 5.074], [1.787, 3.698, 10.215], [6.425, 1.523, 3.166], [7.024, 2.919, 8.894]], "Sc": [[0.635, 0.855, 5.792], [5.254, 1.692, 8.903], [8.331, 1.819, 10.002], [7.999, 9.92, 2.468], [6.343, 7.214, 4.393], [3.171, 3.014, 6.585]], "Si": [[3.528, 7.666, 9.251], [4.948, 1.964, 3.746], [0.78, 6.511, 8.36], [9.106, 8.787, 5.353], [1.735, 10.153, 9.235], [0.688, 3.628, 8.944], [5.699, 7.625, 1.199], [2.622, 2.322, 0.109], [7.662, 2.513, 2.659], [2.202, 1.073, 2.84], [7.634, 5.408, 1.946], [8.832, 3.322, 5.534], [6.541, 3.944, 7.687], [0.792, 9.106, 1.576], [3.873, 4.796, 3.939], [7.191, 9.376, 9.746], [0.057, 6.076, 5.424], [6.103, 7.042, 7.794], [4.033, 0.262, 6.149], [9.687, 9.189, 8.223]]}}, "structure_relaxed_by_dft": {"cubic_cell_side_angstrom": 10.457, "positions_angstrom": {"La": [[2.977, 7.809, 3.813], [0.986, 5.382, 1.786]], "O": [[6.857, 8.858, 0.802], [3.137, 5.318, 2.653], [1.885, 1.916, 1.491], [1.224, 1.64, 4.03], [6.592, 6.193, 0.927], [0.551, 10.126, 8.047], [5.359, 7.914, 2.653], [6.508, 7.475, 6.252], [9.495, 2.073, 6.151], [1.439, 3.311, 7.632], [4.444, 7.637, 0.13], [3.823, 9.417, 5.311], [10.442, 9.63, 5.002], [1.837, 9.946, 2.587], [4.206, 2.342, 10.445], [1.51, 7.63, 1.704], [2.56, 1.061, 6.424], [3.747, 1.165, 3.035], [9.912, 2.679, 9.517], [4.619, 6.108, 4.582], [1.049, 6.28, 6.737], [6.783, 0.556, 9.779], [9.192, 5.431, 1.427], [8.328, 3.012, 4.013], [7.453, 3.823, 6.416], [10.276, 7.68, 8.568], [4.446, 7.243, 7.97], [0.931, 9.711, 0.123], [8.418, 1.339, 1.792], [4.781, 0.384, 7.587], [9.371, 7.176, 5.433], [6.646, 8.291, 8.773], [2.933, 9.169, 8.997], [7.348, 3.625, 1.598], [7.896, 8.983, 4.262], [7.366, 5.731, 3.369], [2.223, 6.686, 9.178], [1.017, 6.298, 4.111], [8.778, 9.236, 6.905], [8.811, 9.593, 9.499], [4.788, 1.562, 5.343], [4.972, 3.562, 3.561], [9.736, 9.147, 2.028], [2.19, 1.217, 9.397], [4.984, 3.425, 7.558], [0.125, 5.168, 9.001], [6.5, 5.631, 8.134], [9.816, 4.62, 5.448], [2.957, 4.1, 5.069], [1.818, 3.683, 10.206], [6.353, 1.466, 3.149], [6.996, 3.107, 8.959]], "Sc": [[0.59, 0.92, 5.765], [5.309, 1.73, 8.904], [8.213, 2.229, 10.264], [8.036, 9.813, 2.444], [6.4, 7.099, 4.347], [3.13, 3.064, 6.644]], "Si": [[3.529, 7.673, 9.213], [4.922, 1.962, 3.785], [0.835, 6.453, 8.329], [9.127, 8.776, 5.352], [1.69, 10.165, 9.248], [0.665, 3.623, 8.99], [5.746, 7.566, 1.127], [2.623, 2.289, 0.1], [7.612, 2.435, 2.718], [2.133, 1.088, 2.864], [7.661, 5.31, 1.853], [8.784, 3.371, 5.559], [6.498, 4.068, 7.711], [0.825, 9.079, 1.602], [3.916, 4.77, 3.956], [7.213, 9.445, 9.722], [0.097, 6.058, 5.399], [6.057, 7.157, 7.723], [4.008, 0.301, 6.166], [9.695, 9.134, 8.218]]}}, "run_times": ["a learned potential's quench at 7 K/ps in LAMMPS, 4 melts to a run, 4 runs (398 to 403 atoms): 4,581 to 5,347 s each on 4 vCPUs (AMD EPYC).", "a learned potential's quench of 6 small cells in LAMMPS (82 atoms): 272 s on 4 vCPUs (AMD EPYC).", "r²SCAN relaxation, 6 runs (77 to 82 atoms): 28 to 110 s each on 16 vCPUs (AMD EPYC, Intel Xeon).", "r²SCAN single point, 6 runs (77 to 82 atoms): 5 to 13 s each on 16 vCPUs (AMD EPYC, Intel Xeon).", "HSE06 single point, 6 runs (77 to 82 atoms): 12 to 30 s each on 16 vCPUs (AMD EPYC, Intel Xeon)."]}